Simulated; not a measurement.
{"material": "Pca2₁ ZrO₂(100) on C2/c LuNbO₄(010)", "family": "junctions of semiconductors and insulators", "design": {"substrate": "LuNbO4", "film": "ZrO2 Pca2_1", "fit": 1}, "method": "One abrupt interface between two stoichiometric slabs in vacuum, at 0 K, with the film strained to the substrate. Indices are on the axes of each space group's standard setting. Each crystal was relaxed beforehand in r²SCAN+rVV10 in VASP. The learned potential PET-MAD ranked its faces and endings, and with D3 chose the arrangement, and but for magnetic metals and some other magnets set the film's thinning and inner displacements and each slab's far face, which DFT holds as they are. r²SCAN+rVV10 in our DFT code (PAW, 480 eV, dipole correction) relaxed up to 6 Å on each side of the interface, and the same atoms of each slab alone, for up to three pairs of endings. The values are those of the pair with the highest work of separation less the cost of its two cuts, which is the potential's less what the bare slabs gain in DFT. Band edges are those of the unstrained bulk crystals in HSE06, plus any spin–orbit shift from r²SCAN in VASP, lined up by the atoms' potentials in each slab's middle, and followed to the interface along any field there.", "check_against_measurements": {"summary": "The valence offsets were compared with published measurements on 103 pairs, whatever face was measured, and the conduction offsets on 40, many of them derived from measured gaps. They were 0.91 and 0.93 eV off (root mean square). Half of the valence offsets were within 0.38 eV, but 19 missed by over 1 eV, and the worst by 3.9 eV. Sorted afterwards, those with a face that is said to be made neutral by a partly filled plane, or with a warning of a field, did no better than predicting no change, and those with a gap of over 6 eV were about 1.2 eV off. The work and the dipole are unchecked. About a fifth of the library was added after this comparison: most of its magnets, ordered alloys and semimetals, every crystal of over 24 atoms, and those with Pr, Nd or a noble gas.", "properties": {"valence offset": {"bar": "missed, with a mean error in a change of 0.92 eV, against a bar of 0.35 and 1.76 for predicting no change", "least_change_taken_as_resolved": "0.95 eV"}, "conduction offset": {"bar": "missed, with a mean error in a change of 0.70 eV, against a bar of 0.35 and 1.42 for predicting no change", "least_change_taken_as_resolved": "0.95 eV"}}}, "known_limit": "Where our DFT code holds a lanthanide's 4f shell in the core, it uses pslibrary's PAW files with an added f projector. That projector was set by agreement with VASP, so a repeat in VASP isn't wholly independent.", "warnings": ["The 4f electrons of Lu are held in the core, as for a trivalent atom, by pslibrary's PAW files with an added f projector that was set by agreement with VASP.", "Nothing tests how far the two crystals would react in time, or whether this interface could be grown. Other faces, endings or oxygen contents can give very different values."], "caution": "Some of these results are doubtful; see the notes after them.", "substrate": {"formula": "LuNbO4", "space_group": "C2/c", "lattice_lengths_A": [6.954, 10.71, 5.019], "face": "(010)", "cells_in_the_ending": 1, "outer_planes_before_relaxing": "O₂, LuNb at 1.0 Å, O₂ at 1.9 Å, O₂ at 2.6 Å", "on_the_relaxed_bare_face": "each element's outermost atom lies at a depth of 0.0 Å for O, 1.0 Å for Lu and 1.0 Å for Nb", "hse06_gap_eV": 5.2, "r2scan_rvv10_gap_without_spin_orbit_coupling_eV": 4.1, "spin_orbit_coupling_included": true, "bare_ionisation_energy_eV": 8.66, "bare_electron_affinity_eV": 3.46}, "film": {"formula": "ZrO2", "space_group": "Pca2_1", "lattice_lengths_A": [5.272, 5.064, 5.085], "face": "(100)", "cells_in_the_ending": 1, "outer_planes_before_relaxing": "O, O at 0.5 Å, Zr at 1.1 Å, Zr at 1.4 Å (the cut goes through a plane of O₂, and leaves it partly filled, with O)", "on_the_relaxed_bare_face": "each element's outermost atom lies at a depth of 0.0 Å for O and 1.0 Å for Zr", "note": "The lattice lengths are the unstrained crystal's, and the bare levels the strained film's.", "hse06_gap_eV": 5.5, "r2scan_rvv10_gap_without_spin_orbit_coupling_eV": 4.39, "spin_orbit_coupling_included": true, "bare_ionisation_energy_eV": 8.74, "bare_electron_affinity_eV": 3.24}, "fit": "1 cell of ZrO₂(100) on 1 of LuNbO₄(010), with [010] along [001], in 25.9 Å² and 90 atoms; the film is strained by +3.8% and −3.3% in the plane and +0.2% along its normal", "values": {"valence_offset_eV": 0.31, "conduction_offset_eV": 0.61, "work_of_separation_J_per_m2": 2.33, "shortest_distance_across_A": 2.25, "interface_dipole_eV": 0.39, "alignment": "staggered (type II), with the lower conduction edge in LuNbO₄ and the higher valence edge in ZrO₂"}, "standard_errors": {}, "definitions": {"valence_offset_eV": "The film's valence edge less the substrate's.", "conduction_offset_eV": "The film's conduction edge less the substrate's.", "work_of_separation_J_per_m2": "The energy to part the interface into two relaxed slabs, with the film still strained.", "shortest_distance_across_A": "The shortest distance between an atom of the substrate and one of the film.", "interface_dipole_eV": "How far joining raises the film's levels against the substrate's, from where a common vacuum level puts them."}, "search": ["the learned potential PET-MAD, with D3's dispersion, relaxed 32 placings, and has a work of separation of 2.27 J/m² for this one", "LuNbO₄ ends, before relaxing and in one cell of its face, in O₂, LuNb at 1.0 Å, O₂ at 1.9 Å, O₂ at 2.6 Å", "ZrO₂ ends, before relaxing and in one cell of its face, in O, O at 0.5 Å, Zr at 1.1 Å, Zr at 1.4 Å (the cut goes through a plane of O₂, and leaves it partly filled, with O)"], "other_endings": [], "bonding": "shortest distance across 2.25 Å (Zr–O, the film's atom first); contacts within 1.17 times their covalent radii and 0.7 Å of both atoms' shortest: Zr–O 11.6 per nm² at 2.25–2.47 Å, O–Lu 7.7 per nm² at 2.26–2.28 Å, O–Nb 3.9 per nm² at 2.63 Å", "structure": {"cell_A": [[5.019, 0.0, 0.0], [0.346, 5.151, 0.0], [0.0, 0.0, 53.76]], "symbols": "O O Lu Nb O O O O Nb Lu O O O O Lu Nb O O O O Nb Lu O O O O Lu Nb O O O O Nb Lu O O O O Lu Nb O O O O Nb Lu O O O O Zr Zr O O O O Zr Zr O O O O Zr Zr O O O O Zr Zr O O O O Zr Zr O O O O Zr Zr O O O O Zr Zr O O", "substrate_atoms": 48, "positions_from_the_learned_potential_A": [[5.15, 4.06, 7.22], [2.73, 1.11, 7.21], [1.42, 2.58, 8.21], [3.76, 0.01, 8.25], [2.89, 3.91, 9.08], [4.99, 1.25, 9.09], [2.43, 1.31, 9.89], [0.43, 3.85, 9.89], [1.26, 0.0, 10.67], [3.94, 2.58, 10.9], [5.07, 0.86, 11.78], [2.81, 4.29, 11.78], [2.64, 1.71, 12.62], [5.24, 3.44, 12.62], [3.76, -0.0, 13.53], [1.43, 2.58, 13.73], [0.28, 1.28, 14.57], [2.57, 3.87, 14.57], [5.08, 3.87, 15.25], [2.79, 1.28, 15.25], [3.94, 2.58, 16.08], [1.25, -0.0, 16.28], [2.73, 3.44, 17.19], [0.13, 1.71, 17.19], [0.3, 4.28, 17.98], [2.55, 0.87, 17.98], [1.43, 2.58, 18.89], [3.76, -0.0, 19.09], [2.96, 3.86, 19.92], [4.91, 1.29, 19.92], [2.4, 1.29, 20.6], [0.45, 3.86, 20.6], [1.25, 0.0, 21.44], [3.94, 2.58, 21.64], [5.06, 0.87, 22.55], [2.81, 4.28, 22.55], [2.63, 1.72, 23.34], [5.25, 3.44, 23.36], [4.12, 5.15, 24.26], [1.44, 2.57, 24.48], [0.3, 1.26, 25.27], [2.59, 3.86, 25.36], [5.1, 3.85, 25.99], [2.8, 1.34, 25.93], [3.92, 2.59, 26.83], [1.3, 0.03, 27.03], [3.02, 3.69, 28.08], [0.22, 1.77, 27.83], [2.77, 3.79, 46.55], [5.11, 1.39, 46.35], [4.03, 5.1, 45.69], [1.45, 2.58, 45.45], [0.47, 4.2, 44.75], [2.72, 1.23, 44.49], [2.85, 3.81, 43.96], [0.38, 1.71, 43.63], [1.63, 5.11, 42.99], [3.84, 2.54, 42.69], [4.99, 4.31, 42.13], [2.42, 1.25, 41.71], [2.58, 3.83, 41.36], [4.8, 1.79, 40.91], [3.99, 5.08, 40.39], [1.49, 2.53, 40.06], [0.63, 4.38, 39.48], [2.79, 1.23, 38.98], [2.96, 3.81, 38.8], [0.46, 1.81, 38.3], [1.66, 5.11, 37.72], [3.82, 2.5, 37.39], [4.97, 4.36, 36.87], [2.4, 1.25, 36.36], [2.57, 3.82, 36.14], [4.8, 1.79, 35.63], [3.99, 5.08, 35.11], [1.49, 2.53, 34.78], [0.63, 4.38, 34.2], [2.79, 1.24, 33.72], [2.96, 3.82, 33.48], [0.45, 1.77, 33.04], [1.66, 5.11, 32.42], [3.83, 2.5, 32.13], [5.05, 4.24, 31.54], [2.44, 1.24, 31.15], [2.63, 3.81, 30.78], [4.85, 1.65, 30.41], [4.04, 5.08, 29.8], [1.46, 2.52, 29.55], [0.59, 4.28, 28.82], [2.61, 1.16, 28.54]], "relaxed_positions_A": [[5.15, 4.06, 7.22], [2.73, 1.11, 7.21], [1.42, 2.58, 8.21], [3.76, 0.01, 8.25], [2.89, 3.91, 9.08], [4.99, 1.25, 9.09], [2.43, 1.31, 9.89], [0.43, 3.85, 9.89], [1.26, 0.0, 10.67], [3.94, 2.58, 10.9], [5.07, 0.86, 11.78], [2.81, 4.29, 11.78], [2.64, 1.71, 12.62], [5.24, 3.44, 12.62], [3.76, 0.0, 13.53], [1.43, 2.58, 13.73], [0.28, 1.28, 14.57], [2.57, 3.87, 14.57], [5.08, 3.87, 15.25], [2.79, 1.28, 15.25], [3.94, 2.58, 16.08], [1.25, 0.0, 16.28], [2.73, 3.44, 17.19], [0.13, 1.71, 17.19], [0.3, 4.28, 17.98], [2.55, 0.87, 17.98], [1.43, 2.58, 18.89], [3.76, 0.0, 19.09], [2.96, 3.86, 19.92], [4.91, 1.29, 19.92], [2.4, 1.29, 20.6], [0.45, 3.86, 20.6], [1.25, 0.0, 21.44], [3.94, 2.58, 21.64], [5.06, 0.87, 22.55], [2.81, 4.28, 22.55], [2.64, 1.71, 23.31], [5.24, 3.44, 23.33], [4.12, 5.15, 24.24], [1.44, 2.57, 24.43], [0.31, 1.26, 25.24], [2.58, 3.86, 25.32], [5.09, 3.86, 25.96], [2.81, 1.31, 25.91], [3.93, 2.59, 26.79], [1.3, 0.02, 26.99], [2.99, 3.67, 28.03], [0.2, 1.74, 27.8], [2.76, 3.79, 46.51], [5.1, 1.4, 46.31], [4.03, 5.1, 45.65], [1.44, 2.59, 45.41], [0.46, 4.21, 44.71], [2.71, 1.23, 44.45], [2.85, 3.82, 43.92], [0.37, 1.72, 43.59], [1.62, 5.12, 42.95], [3.83, 2.54, 42.65], [4.98, 4.31, 42.09], [2.41, 1.25, 41.67], [2.57, 3.84, 41.32], [4.79, 1.79, 40.87], [3.99, 5.08, 40.35], [1.49, 2.54, 40.02], [0.63, 4.39, 39.44], [2.79, 1.24, 38.94], [2.96, 3.81, 38.76], [0.46, 1.81, 38.26], [1.66, 5.11, 37.68], [3.82, 2.51, 37.35], [4.96, 4.37, 36.83], [2.39, 1.25, 36.32], [2.56, 3.83, 36.1], [4.79, 1.79, 35.59], [3.99, 5.08, 35.07], [1.49, 2.54, 34.74], [0.63, 4.39, 34.16], [2.79, 1.25, 33.69], [2.95, 3.83, 33.44], [0.45, 1.78, 33.0], [1.65, 5.12, 32.38], [3.83, 2.5, 32.09], [5.05, 4.23, 31.49], [2.44, 1.25, 31.11], [2.63, 3.82, 30.73], [4.86, 1.63, 30.38], [4.04, 5.09, 29.75], [1.45, 2.52, 29.5], [0.57, 4.27, 28.76], [2.58, 1.13, 28.51]], "largest_force_eV_per_A": 0.057}, "notes_on_the_results": {"warnings": ["ZrO₂'s bare levels, and so the dipole, are those of its partly filled plane, and may be far from a real surface's. So may the line-up, where the crystals hardly bond."]}, "run_times": ["structure search with the learned potential PET-MAD and D3 (90 atoms): 215 s on 16 vCPUs (AMD EPYC).", "r²SCAN+rVV10 potentials and edges of a bulk crystal in our DFT code (12 atoms): 8 s on 16 vCPUs (AMD EPYC).", "HSE06 band edges of a bulk crystal in our DFT code (12 atoms): 42 s on 16 vCPUs (AMD EPYC).", "r²SCAN+rVV10 potentials and edges of a bulk crystal in our DFT code (12 atoms): 8 s on 16 vCPUs (Intel Xeon).", "HSE06 band edges of a bulk crystal in our DFT code (12 atoms): 8 s on 16 vCPUs (AMD EPYC).", "r²SCAN+rVV10 relaxation of a slab in our DFT code, 2 runs (48 to 90 atoms): 228 to 462 s each on 16 vCPUs (AMD EPYC, Intel Xeon).", "r²SCAN+rVV10 single point of a slab in our DFT code, 2 runs (48 to 90 atoms): 33 to 241 s each on 16 vCPUs (AMD EPYC, Intel Xeon).", "r²SCAN+rVV10 relaxation of a slab in our DFT code (42 atoms): 55 s on 16 vCPUs (Intel Xeon).", "r²SCAN+rVV10 single point of a slab in our DFT code (42 atoms): 10 s on 16 vCPUs (AMD EPYC)."]}